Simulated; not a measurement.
{"series": "The ideal strength of D5₁₃ crystals in tension along [0 0 0 1]", "what_changes": "the crystal", "about": "These values are gathered from the members' own records, and the series may have further members that aren't given here. A pair of members is compared in the methods that have both. The methods disagree on it if two put it in opposite orders, each by more than any stated margin, and it's otherwise too close to tell if one is within that margin. Signs are counted likewise. A percentage is null where the mean size is within the margin. Agreement between methods doesn't show that they're right.", "quantities": [{"quantity": "the peak stress, in GPa", "methods_and_checks": ["The ideal strength is the first peak of the true stress against the engineering strain, along a path that keeps the cell's periodicity and the symmetry that the load leaves. It is an upper bound for a crystal with no defects, and real ones usually fail far below it. Each functional followed its own path in VASP 6.6.1 (a patched build). On the cases calculated so far, the main method missed its check against published measurements, most of them taken from abstracts or at second hand: the limit in tension should be at least the strength of the best whiskers, nanowires and sheets, and was 2.4 times that at the median of 31 axes. But it was over 10% below in 5, mostly fcc metals along [1 1 0], whose measurements are themselves doubtful. Over all, the order was right in 84% of the pairs whose measurements differ by over 30%."], "members": [{"member": "D5₁₃ Ni2Al3", "r2SCAN": 24.5, "PBEsol": 22.7, "RPBE": 20.2}, {"member": "D5₁₃ Pd2Al3", "r2SCAN": 16.9, "PBEsol": 16.0, "RPBE": 13.2}], "agreement": {"margin": 0.2, "all methods": {"on_each_member's_sign": {"agree": 2, "disagree": 0}, "on_each_pair's_order": {"agree": 1, "disagree": 0}}, "PBEsol against r2SCAN": {"on_each_member's_sign": {"agree": 2, "disagree": 0}, "on_each_pair's_order": {"agree": 1, "disagree": 0}, "mean_difference": -1.35, "mean_absolute_difference_as_percent_of_the_mean_size": 6.5, "mean_absolute_difference_in_changes_between_members_as_percent_of_their_mean_size": 11.8}, "RPBE against r2SCAN": {"on_each_member's_sign": {"agree": 2, "disagree": 0}, "on_each_pair's_order": {"agree": 1, "disagree": 0}, "mean_difference": -4.0, "mean_absolute_difference_as_percent_of_the_mean_size": 19.3, "mean_absolute_difference_in_changes_between_members_as_percent_of_their_mean_size": 7.9}}}, {"quantity": "the strain at the peak, in per cent", "methods_and_checks": ["The ideal strength is the first peak of the true stress against the engineering strain, along a path that keeps the cell's periodicity and the symmetry that the load leaves. It is an upper bound for a crystal with no defects, and real ones usually fail far below it. Each functional followed its own path in VASP 6.6.1 (a patched build). On the cases calculated so far, the main method missed its check against published measurements, most of them taken from abstracts or at second hand: the limit in tension should be at least the strength of the best whiskers, nanowires and sheets, and was 2.4 times that at the median of 31 axes. But it was over 10% below in 5, mostly fcc metals along [1 1 0], whose measurements are themselves doubtful. Over all, the order was right in 84% of the pairs whose measurements differ by over 30%."], "members": [{"member": "D5₁₃ Ni2Al3", "r2SCAN": 22.5, "PBEsol": 20.0, "RPBE": 20.0}, {"member": "D5₁₃ Pd2Al3", "r2SCAN": 17.5, "PBEsol": 17.5, "RPBE": 16.1}], "agreement": {"margin": 2.0, "all methods": {"on_each_member's_sign": {"agree": 2, "disagree": 0}, "on_each_pair's_order": {"agree": 1, "disagree": 0}}, "PBEsol against r2SCAN": {"on_each_member's_sign": {"agree": 2, "disagree": 0}, "on_each_pair's_order": {"agree": 1, "disagree": 0}, "mean_difference": -1.25, "mean_absolute_difference_as_percent_of_the_mean_size": 6.2, "mean_absolute_difference_in_changes_between_members_as_percent_of_their_mean_size": 50.0}, "RPBE against r2SCAN": {"on_each_member's_sign": {"agree": 2, "disagree": 0}, "on_each_pair's_order": {"agree": 1, "disagree": 0}, "mean_difference": -1.95, "mean_absolute_difference_as_percent_of_the_mean_size": 9.7, "mean_absolute_difference_in_changes_between_members_as_percent_of_their_mean_size": 22.0}}}]}